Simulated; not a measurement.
{"formula": "Fr3IO5", "space_group": "Cmcm", "property": "Bader charges", "method": {"name": "r²SCAN, with Bader's analysis of the density", "program": "our DFT code", "known_error": "In our tests on over 100 crystals, our DFT code's and VASP's mean charges of an element differed by 0.01 e in the median, and by about 0.3 e at most, in perchlorates, where our DFT code's match a calculation with all the electrons."}, "notes": ["A Bader charge is not an oxidation state: in a salt it's usually smaller, and in an alloy it also counts how the atoms share the space.", "Our own script averages the atoms' charges, and gives any maximum of the density on a bond between two like atoms of a non-metal or metalloid to those atoms.", "The values leave out spin–orbit coupling.", "The remaining notes are on the crystal's structure and ground state.", "Nearly all the compounds of Fr from which the hull is built are copies of like elements' compounds, so a missing competing phase is likelier than usual.", "The gap in r²SCAN is typically 20 to 30% too narrow, by our tests."], "structure": {"cell": {"a": 9.879, "b": 8.988, "c": 9.507}, "sites": [["Fr", "4c", 0, 0.2046, 0.25], ["Fr", "8e", 0.2714, 0, 0], ["I", "4c", 0, 0.7437, 0.25], ["O", "4c", 0, 0.5398, 0.25], ["O", "8f", 0, 0.1676, 0.5756], ["O", "8g", 0.1887, 0.75, 0.25]], "relaxed_in": "r²SCAN", "starting_structure": "a guess, made by putting other elements into another crystal's structure, with its cell estimated from like compounds, by learned potentials and a fit to DFT's volumes"}, "values": {"mean_charges_e": {"Fr": 0.89, "I": 3.4, "O": -1.21}, "mean_basin_volumes_Å3": {"Fr": 38.2, "I": 10.9, "O": 17.1}}, "ground_state": {"method": "r²SCAN", "program": "our DFT code", "energy_above_hull_meV_per_atom": 0, "magnetic_order": "none"}, "run_times": {"this_property": ["Our DFT code, r²SCAN single point with Bader charges (18 atoms, 108 k-points): 75 s on 4 vCPUs (Intel Xeon)."]}}